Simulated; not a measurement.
{"material": "P4₂/mbc SeO₂(100) on Pnma SrCO₃(100)", "family": "junctions of semiconductors and insulators", "design": {"substrate": "SrCO3", "film": "SeO2", "fit": 1}, "method": "One abrupt interface between two stoichiometric slabs in vacuum, at 0 K, with the film strained to the substrate. Indices are on the axes of each space group's standard setting. Each crystal was relaxed beforehand in r²SCAN+rVV10 in VASP. The learned potential PET-MAD ranked its faces and endings, and with D3 chose the arrangement, and but for magnetic metals and some other magnets set the film's thinning and inner displacements and each slab's far face, which DFT holds as they are. r²SCAN+rVV10 in our DFT code (PAW, 480 eV, dipole correction) relaxed up to 6 Å on each side of the interface, and the same atoms of each slab alone, for up to three pairs of endings. The values are those of the pair with the highest work of separation less the cost of its two cuts, which is the potential's less what the bare slabs gain in DFT. Band edges are those of the unstrained bulk crystals in HSE06, plus any spin–orbit shift from r²SCAN in VASP, lined up by the atoms' potentials in each slab's middle, and followed to the interface along any field there.", "check_against_measurements": {"summary": "The valence offsets were compared with published measurements on 103 pairs, whatever face was measured, and the conduction offsets on 40, many of them derived from measured gaps. They were 0.91 and 0.93 eV off (root mean square). Half of the valence offsets were within 0.38 eV, but 19 missed by over 1 eV, and the worst by 3.9 eV. Sorted afterwards, those with a face that is said to be made neutral by a partly filled plane, or with a warning of a field, did no better than predicting no change, and those with a gap of over 6 eV were about 1.2 eV off. The work and the dipole are unchecked. About a fifth of the library was added after this comparison: most of its magnets, ordered alloys and semimetals, every crystal of over 24 atoms, and those with Pr, Nd or a noble gas.", "properties": {"valence offset": {"bar": "missed, with a mean error in a change of 0.92 eV, against a bar of 0.35 and 1.76 for predicting no change", "least_change_taken_as_resolved": "0.95 eV"}, "conduction offset": {"bar": "missed, with a mean error in a change of 0.70 eV, against a bar of 0.35 and 1.42 for predicting no change", "least_change_taken_as_resolved": "0.95 eV"}}}, "warnings": ["Nothing tests how far the two crystals would react in time, or whether this interface could be grown. Other faces, endings or oxygen contents can give very different values."], "substrate": {"formula": "SrCO3", "space_group": "Pnma", "lattice_lengths_A": [5.914, 5.107, 8.407], "face": "(100)", "cells_in_the_ending": 1, "outer_planes_before_relaxing": "CO₃, Sr₂ at 1.0 Å, CO₃ at 1.9 Å, CO₃ at 3.0 Å", "on_the_relaxed_bare_face": "each element's outermost atom lies at a depth of 0.0 Å for C, 0.0 Å for O and 0.8 Å for Sr", "hse06_gap_eV": 6.4, "r2scan_rvv10_gap_without_spin_orbit_coupling_eV": 5.05, "spin_orbit_coupling_included": true, "bare_ionisation_energy_eV": 7.28, "bare_electron_affinity_eV": 0.88}, "film": {"formula": "SeO2", "space_group": "P4_2/mbc", "lattice_lengths_A": [8.244, 8.244, 5.059], "face": "(100)", "cells_in_the_ending": 1, "outer_planes_before_relaxing": "O, SeO₂ at 1.6 Å, SeO at 2.1 Å, SeO at 3.1 Å", "on_the_relaxed_bare_face": "each element's outermost atom lies at a depth of 0.0 Å for O and 1.6 Å for Se", "note": "The lattice lengths are the unstrained crystal's, and the bare levels the strained film's.", "hse06_gap_eV": 5.02, "r2scan_rvv10_gap_without_spin_orbit_coupling_eV": 4.0, "spin_orbit_coupling_included": true, "bare_ionisation_energy_eV": 9.1, "bare_electron_affinity_eV": 4.08}, "fit": "1 cell of SeO₂(100) on 1 of SrCO₃(100), with [001] along [010], in 42.9 Å² and 130 atoms; the film is strained by +2.0% and +0.9% in the plane and +0.6% along its normal", "values": {"valence_offset_eV": -1.1, "conduction_offset_eV": -2.48, "work_of_separation_J_per_m2": 0.67, "shortest_distance_across_A": 2.49, "interface_dipole_eV": 0.72, "alignment": "staggered (type II), with the lower conduction edge in SeO₂ and the higher valence edge in SrCO₃"}, "standard_errors": {}, "definitions": {"valence_offset_eV": "The film's valence edge less the substrate's.", "conduction_offset_eV": "The film's conduction edge less the substrate's.", "work_of_separation_J_per_m2": "The energy to part the interface into two relaxed slabs, with the film still strained.", "shortest_distance_across_A": "The shortest distance between an atom of the substrate and one of the film.", "interface_dipole_eV": "How far joining raises the film's levels against the substrate's, from where a common vacuum level puts them."}, "search": ["the learned potential PET-MAD, with D3's dispersion, relaxed 32 placings, and has a work of separation of 0.68 J/m² for this one", "SrCO₃ ends, before relaxing and in one cell of its face, in CO₃, Sr₂ at 1.0 Å, CO₃ at 1.9 Å, CO₃ at 3.0 Å", "SeO₂ ends, before relaxing and in one cell of its face, in O, SeO₂ at 1.6 Å, SeO at 2.1 Å, SeO at 3.1 Å"], "other_endings": [], "bonding": "shortest distance across 2.49 Å (Se–O, the film's atom first); contacts within 1.17 times their covalent radii and 0.7 Å of both atoms' shortest: O–Sr 4.7 per nm² at 2.64–2.80 Å", "structure": {"cell_A": [[5.107, 0.0, 0.0], [0.0, 8.407, 0.0], [0.0, 0.0, 56.0]], "symbols": "C O O O Sr Sr O O O C C O O O Sr Sr O O O C C O O O Sr Sr O O O C C O O O Sr Sr O O O C C O O O Sr Sr O O O C C O O O Sr Sr O O O C C O O O Sr Sr O O O C O Se O O O Se Se O O O Se O O Se O O O Se Se O O O Se O O Se O O O Se Se O O O Se O O Se O O O Se Se O O O Se O O Se O O O Se Se O O O Se O", "substrate_atoms": 70, "positions_from_the_learned_potential_A": [[1.28, 2.13, 7.04], [0.17, 2.79, 7.07], [2.39, 2.79, 7.1], [1.28, 0.85, 7.03], [1.28, 4.83, 8.05], [3.83, 0.88, 7.88], [3.83, 5.0, 8.83], [4.94, 6.92, 8.75], [2.72, 6.92, 8.75], [3.83, 6.29, 8.8], [1.28, 2.18, 9.97], [0.16, 1.54, 9.95], [2.39, 1.54, 9.96], [1.28, 3.46, 10.07], [1.28, 7.73, 10.79], [3.83, 3.51, 10.94], [3.83, 7.68, 11.73], [4.94, 5.75, 11.81], [2.72, 5.75, 11.8], [3.83, 6.4, 11.8], [1.28, 2.03, 12.88], [0.16, 2.68, 12.88], [2.4, 2.68, 12.88], [1.28, 0.74, 12.94], [1.28, 4.91, 13.8], [3.83, 0.7, 13.88], [3.83, 4.94, 14.73], [4.95, 6.88, 14.79], [2.71, 6.88, 14.79], [3.83, 6.23, 14.79], [1.28, 2.18, 15.84], [0.16, 1.53, 15.84], [2.4, 1.53, 15.84], [1.28, 3.46, 15.9], [1.28, 7.7, 16.75], [3.83, 3.5, 16.83], [3.83, 7.67, 17.68], [4.95, 5.73, 17.75], [2.71, 5.73, 17.75], [3.83, 6.38, 17.75], [1.28, 2.03, 18.8], [0.16, 2.68, 18.8], [2.4, 2.68, 18.8], [1.28, 0.74, 18.86], [1.28, 4.91, 19.71], [3.83, 0.7, 19.79], [3.83, 4.94, 20.64], [4.95, 6.88, 20.7], [2.71, 6.88, 20.7], [3.83, 6.23, 20.7], [1.28, 2.16, 21.74], [0.17, 1.51, 21.72], [2.39, 1.51, 21.78], [1.28, 3.44, 21.78], [1.29, 7.69, 22.72], [3.82, 3.5, 22.78], [3.85, 7.65, 23.68], [4.96, 5.72, 23.68], [2.74, 5.72, 23.61], [3.85, 6.36, 23.69], [1.31, 1.99, 24.7], [0.2, 2.62, 24.56], [2.41, 2.65, 24.8], [1.32, 0.71, 24.8], [1.27, 4.86, 25.73], [3.87, 0.7, 25.79], [3.85, 4.98, 26.31], [4.83, 6.86, 27.05], [2.67, 6.86, 26.52], [3.79, 6.21, 26.63], [0.62, 6.49, 48.97], [0.61, 6.79, 47.41], [1.88, 8.14, 47.28], [4.44, 8.13, 47.29], [3.17, 5.4, 46.99], [3.16, 3.81, 46.71], [3.17, 8.08, 46.05], [3.17, 1.27, 45.66], [4.48, 3.76, 45.48], [1.85, 3.76, 45.48], [0.61, 2.43, 45.36], [0.61, 7.68, 44.7], [0.61, 2.22, 43.76], [0.61, 7.39, 43.1], [1.88, 6.1, 43.06], [4.43, 6.11, 43.07], [3.17, 0.28, 42.78], [3.17, 1.87, 42.46], [3.16, 6.08, 41.78], [3.16, 4.49, 41.47], [4.45, 1.9, 41.18], [1.9, 1.9, 41.18], [0.62, 3.17, 41.15], [0.57, 6.45, 40.55], [0.61, 3.45, 39.54], [0.57, 6.72, 38.93], [1.85, 7.99, 38.91], [4.4, 7.99, 38.91], [3.13, 5.41, 38.62], [3.13, 3.82, 38.32], [3.13, 8.02, 37.62], [3.12, 1.2, 37.32], [4.41, 3.78, 37.03], [1.85, 3.78, 37.03], [0.57, 2.51, 37.01], [0.6, 7.65, 36.41], [0.58, 2.23, 35.4], [0.61, 7.38, 34.79], [1.88, 6.11, 34.77], [4.44, 6.11, 34.77], [3.17, 0.28, 34.49], [3.17, 1.87, 34.17], [3.16, 6.08, 33.49], [3.16, 4.48, 33.19], [4.44, 1.9, 32.87], [1.89, 1.9, 32.88], [0.61, 3.18, 32.9], [0.64, 6.55, 32.11], [0.61, 3.51, 31.3], [0.57, 6.67, 30.5], [1.77, 8.0, 30.18], [4.37, 7.92, 30.35], [3.07, 5.34, 30.32], [3.08, 3.73, 30.09], [3.15, 7.75, 29.01], [3.21, 0.88, 28.46], [4.38, 3.67, 28.85], [1.84, 3.63, 28.76], [0.54, 2.37, 28.79], [0.51, 2.12, 27.2]], "relaxed_positions_A": [[1.28, 2.13, 7.04], [0.17, 2.79, 7.07], [2.39, 2.79, 7.1], [1.28, 0.85, 7.03], [1.28, 4.83, 8.05], [3.83, 0.88, 7.88], [3.83, 5.0, 8.83], [4.94, 6.92, 8.75], [2.72, 6.92, 8.75], [3.83, 6.29, 8.8], [1.28, 2.18, 9.97], [0.16, 1.54, 9.95], [2.39, 1.54, 9.96], [1.28, 3.46, 10.07], [1.28, 7.73, 10.79], [3.83, 3.51, 10.94], [3.83, 7.68, 11.73], [4.94, 5.75, 11.81], [2.72, 5.75, 11.8], [3.83, 6.4, 11.8], [1.28, 2.03, 12.88], [0.16, 2.68, 12.88], [2.4, 2.68, 12.88], [1.28, 0.74, 12.94], [1.28, 4.91, 13.8], [3.83, 0.7, 13.88], [3.83, 4.94, 14.73], [4.95, 6.88, 14.79], [2.71, 6.88, 14.79], [3.83, 6.23, 14.79], [1.28, 2.18, 15.84], [0.16, 1.53, 15.84], [2.4, 1.53, 15.84], [1.28, 3.46, 15.9], [1.28, 7.7, 16.75], [3.83, 3.5, 16.83], [3.83, 7.67, 17.68], [4.95, 5.73, 17.75], [2.71, 5.73, 17.75], [3.83, 6.38, 17.75], [1.28, 2.03, 18.8], [0.16, 2.68, 18.8], [2.4, 2.68, 18.8], [1.28, 0.74, 18.86], [1.28, 4.91, 19.71], [3.83, 0.7, 19.79], [3.83, 4.94, 20.64], [4.95, 6.88, 20.7], [2.71, 6.88, 20.7], [3.83, 6.23, 20.7], [1.28, 2.16, 21.75], [0.17, 1.51, 21.73], [2.4, 1.52, 21.79], [1.28, 3.44, 21.8], [1.29, 7.69, 22.68], [3.83, 3.5, 22.74], [3.85, 7.65, 23.7], [4.97, 5.73, 23.69], [2.74, 5.72, 23.63], [3.85, 6.36, 23.7], [1.29, 2.0, 24.7], [0.19, 2.63, 24.58], [2.4, 2.66, 24.8], [1.31, 0.72, 24.8], [1.3, 4.86, 25.65], [3.84, 0.72, 25.75], [3.92, 5.05, 26.33], [4.75, 6.92, 27.27], [2.65, 6.87, 26.54], [3.77, 6.25, 26.71], [0.61, 6.48, 48.89], [0.6, 6.78, 47.33], [1.87, 8.13, 47.2], [4.43, 8.12, 47.21], [3.15, 5.4, 46.91], [3.15, 3.8, 46.63], [3.16, 8.07, 45.98], [3.16, 1.27, 45.58], [4.46, 3.76, 45.4], [1.84, 3.75, 45.41], [0.59, 2.43, 45.29], [0.6, 7.67, 44.62], [0.6, 2.22, 43.68], [0.59, 7.38, 43.02], [1.87, 6.09, 42.98], [4.41, 6.1, 42.99], [3.15, 0.27, 42.71], [3.16, 1.87, 42.39], [3.15, 6.08, 41.7], [3.15, 4.48, 41.4], [4.44, 1.89, 41.11], [1.88, 1.9, 41.1], [0.6, 3.16, 41.08], [0.56, 6.44, 40.47], [0.6, 3.44, 39.46], [0.56, 6.72, 38.86], [1.84, 7.99, 38.83], [4.39, 7.99, 38.83], [3.12, 5.41, 38.54], [3.12, 3.81, 38.24], [3.12, 8.01, 37.55], [3.11, 1.2, 37.24], [4.39, 3.77, 36.96], [1.83, 3.78, 36.96], [0.56, 2.5, 36.94], [0.59, 7.65, 36.33], [0.56, 2.23, 35.32], [0.59, 7.38, 34.71], [1.87, 6.1, 34.7], [4.43, 6.1, 34.7], [3.15, 0.27, 34.41], [3.16, 1.87, 34.1], [3.15, 6.08, 33.41], [3.15, 4.47, 33.15], [4.42, 1.91, 32.81], [1.87, 1.9, 32.82], [0.6, 3.19, 32.83], [0.61, 6.53, 32.09], [0.6, 3.54, 31.24], [0.57, 6.69, 30.47], [1.75, 8.0, 30.21], [4.35, 7.9, 30.34], [3.06, 5.33, 30.27], [3.08, 3.72, 30.03], [3.13, 7.74, 28.97], [3.19, 0.89, 28.47], [4.39, 3.65, 28.81], [1.84, 3.61, 28.72], [0.54, 2.34, 28.78], [0.51, 2.04, 27.2]], "largest_force_eV_per_A": 0.208}, "run_times": ["structure search with the learned potential PET-MAD and D3 (130 atoms): 401 s on 16 vCPUs (AMD EPYC).", "r²SCAN+rVV10 potentials and edges of a bulk crystal in our DFT code, 2 runs (20 to 24 atoms): 6 to 7 s each on 16 vCPUs (AMD EPYC).", "HSE06 band edges of a bulk crystal in our DFT code, 2 runs (20 to 24 atoms): 9 to 14 s each on 16 vCPUs (AMD EPYC).", "r²SCAN+rVV10 relaxation of a slab in our DFT code, 3 runs (60 to 130 atoms): 57 to 1,312 s each on 16 vCPUs (AMD EPYC, Intel Xeon).", "r²SCAN+rVV10 single point of a slab in our DFT code, 3 runs (60 to 130 atoms): 42 to 163 s each on 16 vCPUs (AMD EPYC, Intel Xeon)."]}